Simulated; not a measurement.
{"property": "nucleation of a metal on a surface: a small cluster, flat against heaped", "metal": "Al", "atoms": 2, "substrate": "monolayer h-BN", "series": ["Al clusters on monolayer h-BN, by the number of atoms", "Clusters of 2 atoms on monolayer h-BN, by the metal", "Clusters of 2 Al atoms, by the substrate"], "slab": "It's one free-standing layer. Its cell has 50 atoms.", "method": "Plane-wave PAW DFT, with a dipole correction, a 2×2 k-mesh and 0.03 eV of Gaussian smearing, from which the energies are extrapolated to none. r²SCAN+rVV10 (cutoff 510 eV) chose the structures. PBEsol (510 eV) and rev-vdW-DF2 (510 eV) relaxed those again wherever they give a value, with no wider search. Each of these has its own lattice constant. HSE06+D3(BJ) (510 eV) gives single points on r²SCAN+rVV10's structures. In the DFT code each final energy had a search for lower electronic states with collinear spins, which doesn't try every magnetic order. There is no spin–orbit, zero-point or thermal term, and no vibrations were calculated. The free atom is in each method's lowest state, which needn't be the real atom's.", "search": "The learned potentials PET-MAD-S v1.6.0 and PET-OMat-S v1.0.0 (with D3) and a third one relaxed 350 random, grown and altered starts, and any that split or came within 4.3 Å of its periodic image was dropped. r²SCAN+rVV10 at 450 eV on a 1×1 k-mesh shifted off Γ began to relax 9 of their low structures, and went on with 6, of which 3 had the full settings. A potential also chose some of the relaxations' steps, but every structure here ends on DFT's own forces (at most 0.06 eV/Å, or 0.08 in the other relaxed methods).", "definitions": "A cluster is heaped if an atom sits on top of others, or stands over 1.2 Å above one and clearly further from the slab, so an upright one counts. Any other is called flat, and can be tilted, puckered or even three-dimensional. Either may be a saddle. One under which a bond of the slab has parted counts apart, as reacted. Reactions, alloying and defects weren't searched for. But for their difference, the energies are of the lower of flat and heaped, and a positive binding is a gain.", "known_errors": "This method missed our own marks against measurements. In r²SCAN+rVV10, dimers' binding on metals had a median error of 47% (0.09 eV; always guessing the measured median gives 34%), too strong in 6 of 14, with the right sign in 10 of 11 changes over 0.1 eV. Lone atoms' binding, nearly all on metals, had a median error of 26% (0.53 eV; always guessing the measured median gives 15%), too strong in 21 of 26, with the right sign in 48 of 62 changes over 0.1 eV. Whether the flat cluster of six is the lower gave the observed wetting in 50 of 59 pairs, and wrongly said 'wets' in 9 and 'does not wet' in 0, while guessing that metals alone are wetted gets 50. No nitride, silica or passivated face was among these. A search of twice the effort from another seed, on 25 random pairs of this sort, ended over 0.1 eV lower for 8 of 129 structures and as much higher for 1 (by at most 1.2 eV, or 11% of that one's binding against free atoms). It found 6 forms that the first hadn't, and missed 3. With a denser mesh (and a metal one layer thicker) or a wider sheet, the binding per atom of 12 clusters of four against free atoms moved by at most 0.09 eV (2%). Heaped less flat moved by at most 0.11 eV (10% of its mean size), but for one case whose new search missed the lowest heap, by 2.0 eV.", "energies_eV": {"heaped less flat, for the whole cluster (positive if flat is lower)": {"r²SCAN+rVV10": 0.22, "PBEsol": 0.26, "rev-vdW-DF2": 0.29, "HSE06+D3(BJ)": 0.41}, "binding per atom, against lone adatoms": {"r²SCAN+rVV10": 0.78, "PBEsol": 0.77, "rev-vdW-DF2": 0.71, "HSE06+D3(BJ)": 0.75}, "binding of the last atom, against a lone adatom": {"r²SCAN+rVV10": 1.56, "PBEsol": 1.54, "rev-vdW-DF2": 1.42, "HSE06+D3(BJ)": 1.51}, "energy per atom over the bulk metal": {"r²SCAN+rVV10": 2.66, "PBEsol": 2.68, "rev-vdW-DF2": 2.31}, "binding per atom, against free atoms": {"r²SCAN+rVV10": 1.08, "PBEsol": 1.12, "rev-vdW-DF2": 1.03, "HSE06+D3(BJ)": 1.18}}, "agreement_on_the_sign": {"heaped less flat, for the whole cluster (positive if flat is lower)": "all 4 methods agree", "binding per atom, against lone adatoms": "all 4 methods agree"}, "structures_in_r²SCAN+rVV10": {"surface_cell_ang": [[12.5, 0.0], [6.25, 10.82]], "flat": {"shape": "a line", "raised_atoms": 0, "distances_between_neighbours_ang": [2.7], "each_atom's_nearest_in_the_slab_ang": ["N 2.85, B 3.21, B 3.22", "N 2.83, B 3.18, B 3.23"], "heights_over_the_clean_slab's_highest_atom_but_H_ang": [2.96, 2.94], "largest_move_of_a_slab_atom_but_H_ang": 0.11, "bader_charge_e": 0.1, "atoms'_Hirshfeld_moments_muB": [0.9, 0.8], "moment_of_the_cell_muB": 2.0, "highest_filled_and_lowest_empty_level_on_the_mesh_from_the_vacuum_eV": [-3.98, -2.72], "binding_within_the_cluster_lifted_off_and_frozen_eV": 1.63, "binding_of_that_frozen_cluster_to_the_slab_eV": 0.53, "distance_to_its_periodic_image_ang": 9.8, "atoms_from_its_middle_ang": ["Al 0.70 -1.16 0.01", "Al -0.70 1.16 -0.01"], "nearest_slab_atoms_ang": ["N -0.70 1.02 -2.83", "N 0.56 -1.15 -2.84", "B -0.70 2.48 -2.91", "B 1.82 -1.87 -2.91", "B 0.56 0.30 -2.86", "B -1.95 0.30 -2.90", "B -0.70 -1.87 -2.90"]}, "heaped": {"shape": "a line", "raised_atoms": 1, "distances_between_neighbours_ang": [2.48], "each_atom's_nearest_in_the_slab_ang": ["N 5.51", "N 3.02, B 3.32, B 3.32, B 3.47"], "heights_over_the_clean_slab's_highest_atom_but_H_ang": [5.49, 3.02], "largest_move_of_a_slab_atom_but_H_ang": 0.02, "bader_charge_e": 0.03, "atoms'_Hirshfeld_moments_muB": [0.9, 1.0], "moment_of_the_cell_muB": 2.0, "highest_filled_and_lowest_empty_level_on_the_mesh_from_the_vacuum_eV": [-4.22, -3.23], "binding_within_the_cluster_lifted_off_and_frozen_eV": 1.69, "binding_of_that_frozen_cluster_to_the_slab_eV": 0.25, "distance_to_its_periodic_image_ang": 12.5, "atoms_from_its_middle_ang": ["Al 0.14 0.01 1.23", "Al -0.14 -0.01 -1.23"], "nearest_slab_atoms_ang": ["N -0.34 -0.14 -4.25", "B -0.34 1.31 -4.27", "B 0.92 -0.86 -4.27", "B -1.60 -0.86 -4.26"]}}, "states_in_HSE06+D3(BJ)": {"flat": {"moment_of_the_cell_muB": 2.0, "highest_filled_and_lowest_empty_level_on_the_mesh_from_the_vacuum_eV": [-4.04, -2.53]}, "heaped": {"moment_of_the_cell_muB": 2.0, "highest_filled_and_lowest_empty_level_on_the_mesh_from_the_vacuum_eV": [-4.32, -3.06]}, "clean slab": {"band_edges_from_the_vacuum_on_a_3x3_mesh_through_Gamma_eV": [-6.57, -0.9]}, "D3's_part_of_heaped_less_flat_which_can_jump_with_coordination_eV": 0.25}, "lone_adatom": {"binding_against_the_free_atom_eV": {"r²SCAN+rVV10": 0.3, "PBEsol": 0.36, "rev-vdW-DF2": 0.32, "HSE06+D3(BJ)": 0.43}, "in_r²SCAN+rVV10": {"each_atom's_nearest_in_the_slab_ang": ["N 2.65, B 2.99, B 3.01"], "heights_over_the_clean_slab's_highest_atom_but_H_ang": [2.74], "largest_move_of_a_slab_atom_but_H_ang": 0.11, "bader_charge_e": 0.12, "atoms'_Hirshfeld_moments_muB": [0.7], "moment_of_the_cell_muB": 1.0, "highest_filled_and_lowest_empty_level_on_the_mesh_from_the_vacuum_eV": [-3.21, -2.49]}}, "free_atom's_unpaired_electrons": {"r²SCAN+rVV10": 1.0, "PBEsol": 1.0, "rev-vdW-DF2": 1.0, "HSE06+D3(BJ)": 1.0}, "bulk_metal_cohesive_energy_eV": {"r²SCAN+rVV10": 3.74, "PBEsol": 3.81, "rev-vdW-DF2": 3.35}, "clean_slab_in_r²SCAN+rVV10": {"band_edges_from_the_vacuum_on_a_3x3_mesh_through_Gamma_eV": [-6.04, -0.84]}, "run_times": ["relaxations with a learned potential, and not DFT, 5 runs (51 to 52 atoms): 1 to 7 s each on one shared H100.", "search for a cluster's structures on the learned potential PET-MAD-S v1.6.0, 2 runs (51 to 52 atoms): 133 to 140 s each on 8 vCPUs (AMD EPYC, Intel Xeon).", "search for a cluster's structures on the learned potential PET-OMat-S v1.0.0, 2 runs (51 to 52 atoms): 55 to 134 s each on 8 vCPUs (AMD EPYC, Intel Xeon).", "r²SCAN+rVV10 points of a first look at a cluster, in the DFT code, 4 runs (51 to 52 atoms): 53 to 294 s each on 8 vCPUs (AMD EPYC, AMD EPYC 9755, Intel Xeon).", "r²SCAN+rVV10 points of a first look at a cluster (first steps chosen on PET-MAD-S v1.6.0, corrected to them), in the DFT code, 8 runs (51 to 52 atoms): 63 to 119 s each on 8 vCPUs (AMD EPYC, AMD EPYC 9755, Intel Xeon).", "r²SCAN+rVV10 points of a first look at a cluster (first steps chosen on PET-OMat-S v1.0.0, corrected to them), in the DFT code, 5 runs (51 to 52 atoms): 53 to 217 s each on 8 vCPUs (AMD EPYC, Intel Xeon).", "r²SCAN+rVV10 points that relax a cluster (first steps chosen on PET-MAD-S v1.6.0, corrected to them), in the DFT code, 4 runs (52 atoms): 70 to 296 s each on 8 vCPUs (AMD EPYC, Intel Xeon).", "r²SCAN+rVV10 points that relax a cluster (first steps chosen on PET-OMat-S v1.0.0, corrected to them), in the DFT code, 3 runs (51 to 52 atoms): 65 to 116 s each on 8 vCPUs (AMD EPYC).", "r²SCAN+rVV10 points that relax a cluster, with the search for lower states (first steps chosen on PET-MAD-S v1.6.0, corrected to them), in the DFT code, 2 runs (52 atoms): 169 to 380 s each on 16 vCPUs (AMD EPYC, Intel Xeon).", "r²SCAN+rVV10 points that relax a cluster, with the search for lower states, in the DFT code (52 atoms): 111 s on 16 vCPUs (AMD EPYC).", "PBEsol points that relax a cluster, with the search for lower states (first steps chosen on PET-MAD-S v1.6.0, corrected to them), in the DFT code, 2 runs (52 atoms): 147 to 169 s each on 16 vCPUs (Intel Xeon).", "rev-vdW-DF2 points that relax a cluster, with the search for lower states (first steps chosen on PET-MAD-S v1.6.0, corrected to them), in the DFT code, 2 runs (52 atoms): 129 to 272 s each on 16 vCPUs (AMD EPYC, Intel Xeon).", "HSE06+D3(BJ) single point of a cluster on its slab, with the search for lower states, in the DFT code, 3 runs (51 to 52 atoms): 263 to 645 s each on 32 vCPUs (AMD EPYC, Intel Xeon).", "r²SCAN+rVV10 single points of a cluster lifted off its slab, with the search for lower states, in the DFT code, 2 runs (2 atoms): 129 to 192 s each on 8 vCPUs (Intel Xeon).", "r²SCAN+rVV10 scan of a sheet's lattice constant in the DFT code (2 atoms): 7 s on 8 vCPUs (AMD EPYC).", "r²SCAN+rVV10 relaxation of a clean slab (50 atoms): 45 s on 16 vCPUs (AMD EPYC).", "test of whether clusters break a slab's bonds, on the learned potential PET-MAD-S v1.6.0 (54 atoms): 93 s on 4 vCPUs (AMD EPYC).", "test of whether clusters break a slab's bonds, on the learned potential PET-OMat-S v1.0.0 (54 atoms): 64 s on 4 vCPUs (AMD EPYC).", "drawing of a cluster's random starts, 14 runs (51 to 56 atoms): 1 to 3 s each on 4 vCPUs (AMD EPYC, Intel Xeon).", "r²SCAN+rVV10 points that relax a cluster, in the DFT code (51 atoms): 35 s on 8 vCPUs (AMD EPYC).", "r²SCAN+rVV10 points that relax a cluster, with the search for lower states (first steps chosen on PET-OMat-S v1.0.0, corrected to them), in the DFT code, 2 runs (51 atoms): 197 to 404 s each on 16 vCPUs (Intel Xeon).", "PBEsol scan of a sheet's lattice constant in the DFT code (2 atoms): 7 s on 8 vCPUs (AMD EPYC).", "PBEsol relaxation of a clean slab, 2 runs (50 atoms): 6 to 28 s each on 16 vCPUs (AMD EPYC).", "PBEsol points that relax a cluster, with the search for lower states (first steps chosen on PET-OMat-S v1.0.0, corrected to them), in the DFT code (51 atoms): 111 s on 16 vCPUs (AMD EPYC 9755).", "rev-vdW-DF2 scan of a sheet's lattice constant in the DFT code (2 atoms): 8 s on 8 vCPUs (AMD EPYC).", "rev-vdW-DF2 relaxation of a clean slab, 2 runs (50 atoms): 8 to 46 s each on 16 vCPUs (AMD EPYC).", "rev-vdW-DF2 points that relax a cluster, with the search for lower states (first steps chosen on PET-OMat-S v1.0.0, corrected to them), in the DFT code (51 atoms): 196 s on 16 vCPUs (Intel Xeon).", "r²SCAN+rVV10 single point of a clean slab, with the search for lower states, in the DFT code (50 atoms): 43 s on 16 vCPUs (AMD EPYC).", "r²SCAN+rVV10 states of a free atom in the DFT code (1 atoms): 249 s on 8 vCPUs (AMD EPYC).", "r²SCAN+rVV10 relaxation of a bulk metal in the DFT code (1 atoms): 8 s on 8 vCPUs (AMD EPYC).", "r²SCAN+rVV10 single point of a clean slab, for its band edges, in the DFT code (50 atoms): 10 s on one H200.", "PBEsol single point of a clean slab, with the search for lower states, in the DFT code (50 atoms): 32 s on 16 vCPUs (AMD EPYC).", "PBEsol states of a free atom in the DFT code (1 atoms): 78 s on 8 vCPUs (AMD EPYC).", "PBEsol relaxation of a bulk metal in the DFT code (1 atoms): 6 s on 8 vCPUs (AMD EPYC).", "rev-vdW-DF2 single point of a clean slab, with the search for lower states, in the DFT code (50 atoms): 36 s on 16 vCPUs (AMD EPYC).", "rev-vdW-DF2 states of a free atom in the DFT code (1 atoms): 164 s on 8 vCPUs (AMD EPYC).", "rev-vdW-DF2 relaxation of a bulk metal in the DFT code (1 atoms): 9 s on 8 vCPUs (AMD EPYC).", "HSE06+D3(BJ) single point of a clean slab, with the search for lower states, in the DFT code (50 atoms): 21 s on one H100.", "HSE06+D3(BJ) states of a free atom in the DFT code (1 atoms): 80 s on 8 vCPUs (AMD EPYC).", "HSE06+D3(BJ) single point of a clean slab, for its band edges, in the DFT code (50 atoms): 11 s on one H200."]}